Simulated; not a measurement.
{"formula": "Ti4In3", "space_group": "P6/mmm", "property": "altermagnetism and spin splitting", "method": {"name": "r²SCAN", "program": "dft", "known_error": "Its classing of a given order agreed with a second analysis for all 137 antiferromagnets in our tests, so it is as sure as the calculated order and structure."}, "caution": "The crystal's structure or ground state is in some doubt; see the notes after the results.", "structure": {"cell": {"a": 5.529, "c": 5.047}, "sites": [["Ti", "2c", "1/3", "2/3", 0], ["Ti", "2e", 0, 0, 0.2273], ["In", "3g", 0.5, 0, 0.5]], "relaxed_in": "r²SCAN", "starting_structure": "a guess, made by putting other elements into a known structure and scaling its cell"}, "values": {"is_altermagnet": false, "largest_spin_moment_within_a_sphere_μB": 0.5}, "ground_state": {"method": "r²SCAN", "program": "dft", "energy_above_hull_meV_per_atom": 170, "magnetic_order": "antiferromagnetic", "kind_of_order_is_decided_in_this_method": false}, "notes_on_the_results": {"notes": ["In the calculated order, spins are opposed in all of the Ti1–Ti1 pairs at 3.19 Å. An element's sites are numbered as they come in the structure. The real crystal's pattern can be another.", "It isn't an altermagnet, since an inversion takes one spin's atoms to the other's, which makes the two spins' bands the same at every k-point. None of the orders that were searched is one.", "The remaining notes are on the crystal's structure and ground state.", "The magnetic order is undecided, since the lowest states are too close to rank with confidence. Only some starts reach its moments, and DFT often gives such a metal moments that the real one lacks, so this one's may not be real."]}}